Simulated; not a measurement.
{"formula": "Ba2As2TeO9", "space_group": "P-1", "property": "dielectric response", "method": {"name": "r²SCAN perturbation theory, at 0 K", "program": "dft", "known_error": "In our tests against measurements, in r²SCAN, electronic permittivities of main-group and closed-shell compounds were typically 4% too high (65 crystals), and static ones under 20 were 4% off (85, mostly measured at room temperature)."}, "notes": ["The indices and the reflectance, at normal incidence, hold well below the gap and above the vibrations, and the polarisability is by Clausius and Mossotti's relation. A single permittivity is a mean over directions, and the single index and the reflectance follow from the mean electronic permittivity. The principal indices are listed lowest first, and the birefringence is their spread.", "Tensors have x along a and y in the plane of a and b, and a Born tensor is that of the atom at its site's listed position, with a row for each direction of the field. An element's sites are numbered in the structure's order.", "The listed frequencies are harmonic, at Γ and transverse, with each degenerate set given once. Stability away from Γ wasn't calculated.", "The values leave out spin–orbit coupling.", "The remaining notes are on the crystal's structure and ground state.", "The gap in r²SCAN is typically 20 to 30% too narrow, by our tests."], "values": {"static_permittivity": 12.1, "electronic_permittivity": 3.26, "ionic_permittivity": 8.89, "refractive_index": 1.8, "principal_refractive_indices": [1.722, 1.839, 1.85], "birefringence": 0.128, "reflectance_below_the_gap": 0.082, "electronic_polarisability_Å3_per_formula_unit": 23.7, "static_permittivity_tensor": [[9.81, -0.49, 2.12], [-0.49, 14.0, -1.5], [2.12, -1.5, 12.6]], "electronic_permittivity_tensor": [[3.08, 0.02, 0.19], [0.02, 3.4, -0.04], [0.19, -0.04, 3.28]], "born_charges_e": [{"site": "Ba1", "mean": 2.83, "tensor": [[2.87, -0.08, -0.18], [-0.04, 2.84, -0.16], [-0.03, -0.21, 2.77]]}, {"site": "Ba2", "mean": 2.72, "tensor": [[2.65, 0.02, -0.02], [0, 2.51, 0.14], [-0.34, 0.2, 3.0]]}, {"site": "As1", "mean": 3.45, "tensor": [[3.72, -0.06, 0.46], [-0.55, 3.06, -0.22], [0.61, 0.24, 3.57]]}, {"site": "As2", "mean": 3.55, "tensor": [[3.18, 0.16, -0.05], [0.03, 4.54, -0.09], [0.8, 0.1, 2.92]]}, {"site": "Te", "mean": 4.31, "tensor": [[2.78, 0.17, 1.51], [0.74, 5.45, -0.35], [1.09, -0.7, 4.71]]}, {"site": "O1", "mean": -1.78, "tensor": [[-1.93, 0.45, -0.05], [0.46, -2.17, -0.24], [-0.16, -0.17, -1.25]]}, {"site": "O2", "mean": -1.71, "tensor": [[-1.74, -0.47, 0.02], [-0.34, -1.99, 0.14], [0.01, 0.06, -1.4]]}, {"site": "O3", "mean": -1.63, "tensor": [[-1.83, -0.01, 0.37], [0.07, -1.32, 0.08], [0.09, 0.02, -1.75]]}, {"site": "O4", "mean": -1.82, "tensor": [[-1.7, 0.03, 0.01], [0.05, -1.46, 0.12], [0.22, -0.11, -2.3]]}, {"site": "O5", "mean": -2.08, "tensor": [[-1.85, 0.32, -1.21], [0.06, -1.47, 0.98], [-0.92, 0.87, -2.92]]}, {"site": "O6", "mean": -1.84, "tensor": [[-1.34, 0.06, -0.24], [0.14, -1.79, 0.08], [-0.22, 0.07, -2.39]]}, {"site": "O7", "mean": -1.81, "tensor": [[-1.9, -0.46, -0.14], [-1.13, -2.07, -0.53], [-0.46, -0.55, -1.47]]}, {"site": "O8", "mean": -2.1, "tensor": [[-1.47, 0.55, -0.33], [0.93, -2.8, 0.98], [-0.72, 0.89, -2.03]]}, {"site": "O9", "mean": -2.08, "tensor": [[-1.45, -0.67, -0.14], [-0.42, -3.33, -0.93], [0.03, -0.71, -1.46]]}], "infrared_active_frequencies_cm-1": [59, 64, 79, 84, 92, 101, 112, 118, 126, 129, 148, 152, 169, 177, 187, 213, 236, 248, 287, 320, 338, 341, 354, 360, 373, 380, 410, 433, 476, 494, 608, 671, 756, 787, 813, 843, 848, 856, 891], "permittivity_that_each_adds": [0.65, 0.49, 0.01, 0.43, 0.59, 0.21, 0.85, 0.02, 0.69, 0.29, 0.86, 0.26, 0.41, 0.26, 0.05, 0.06, 0.43, 0.19, 0.18, 0.26, 0.07, 0.04, 0.4, 0.16, 0.03, 0.09, 0.02, 0.15, 0.12, 0.07, 0.11, 0.18, 0.04, 0.05, 0.02, 0.04, 0.03, 0.04, 0.03], "other_optical_frequencies_cm-1": [58, 63, 71, 79, 84, 90, 97, 105, 109, 128, 133, 141, 148, 155, 167, 172, 191, 192, 231, 234, 255, 262, 310, 322, 348, 350, 378, 396, 405, 406, 461, 483, 520, 646, 689, 720, 801, 811, 836, 853, 864, 915], "highest_polar_longitudinal_frequency_cm-1": 917}, "structure": {"cell": {"a": 7.175, "b": 7.499, "c": 9.146, "alpha": 77.16, "beta": 80.8, "gamma": 76.57}, "sites": [["Ba", "2i", 0.1126, 0.3818, 0.2388], ["Ba", "2i", 0.3691, 0.8032, 0.4171], ["As", "2i", 0.1393, 0.1203, 0.6448], ["As", "2i", 0.3736, 0.5158, 0.8154], ["Te", "2i", 0.357, 0.8912, 0.9547], ["O", "2i", 0.0499, 0.7028, 0.3456], ["O", "2i", 0.0728, 0.9142, 0.6722], ["O", "2i", 0.1817, 0.5233, 0.9424], ["O", "2i", 0.288, 0.1535, 0.4826], ["O", "2i", 0.2938, 0.1111, 0.779], ["O", "2i", 0.3319, 0.5139, 0.6416], ["O", "2i", 0.3809, 0.074, 0.0937], ["O", "2i", 0.4361, 0.6647, 0.1415], ["O", "2i", 0.4723, 0.7099, 0.8057]], "relaxed_in": "r²SCAN", "starting_structure": "a guess, made by putting other elements into another crystal's structure, and relaxing or resizing it with learned potentials"}, "ground_state": {"method": "r²SCAN", "program": "dft", "energy_above_hull_meV_per_atom": 0, "magnetic_order": "none"}, "notes_on_the_results": {"notes": ["Of the 8.89 that the ions add to the mean permittivity, 0.86 comes from the vibration at 148 cm⁻¹ (kinetic energy 48% O, 19% Te, 16% As and 16% Ba) and 0.85 from that at 112 cm⁻¹ (41% O, 26% Ba, 18% As and 16% Te). The lowest vibration that adds 0.1 or more is at 59 cm⁻¹ (51% Ba, 30% O and 11% As), and adds 0.65. The polar vibrations' mean frequency, weighted by what each adds and taken over inverse squares, is 114 cm⁻¹.", "The lowest optical vibration's kinetic energy is 68% Ba, 17% As and 14% O, and the highest one's 80% O and 20% As.", "The structure's symmetry forbids piezoelectricity."]}, "run_times": {"this_property": ["r²SCAN DFPT Γ-point phonons, permittivity and Born charges with their ground state (28 atoms, 24 k-points, further k-points of its own for the field's response): 4.7 min on 16 vCPUs (Intel Xeon)."]}}